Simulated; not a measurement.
{"formula": "Ni2CuBi4", "space_group": "Cmcm", "property": "Bader charges", "method": {"name": "r²SCAN+rVV10, with Bader's analysis of the density", "program": "our DFT code", "known_error": "In our tests on over 100 crystals, our DFT code's and VASP's mean charges of an element differed by 0.01 e in the median, and by about 0.3 e at most, in perchlorates, where our DFT code's match a calculation with all the electrons."}, "notes": ["A Bader charge is not an oxidation state: in a salt it's usually smaller, and in an alloy it also counts how the atoms share the space.", "Our own script averages the atoms' charges, and gives any maximum of the density on a bond between two like atoms of a non-metal or metalloid to those atoms.", "Electrons between the atoms, as in an electride, count as an atom's unless the density has a maximum there.", "The values leave out spin–orbit coupling."], "structure": {"cell": {"a": 3.92, "b": 12.746, "c": 12.728}, "sites": [["Ni", "4c", 0, 0.0129, 0.25], ["Ni", "4c", 0, 0.3931, 0.25], ["Cu", "4c", 0, 0.2035, 0.25], ["Bi", "8f", 0, 0.1639, 0.6224], ["Bi", "8f", 0, 0.4293, 0.622]], "relaxed_in": "r²SCAN+rVV10", "starting_structure": "a guess, made by putting other elements into another crystal's structure, and relaxing or resizing it with learned potentials"}, "values": {"mean_charges_e": {"Ni": -0.33, "Cu": -0.03, "Bi": 0.17}, "mean_basin_volumes_Å3": {"Ni": 12.7, "Cu": 15.7, "Bi": 29.5}}, "ground_state": {"method": "r²SCAN+rVV10", "program": "our DFT code", "energy_above_hull_meV_per_atom": 3, "magnetic_order": "none"}, "notes_on_the_results": {"notes": ["The remaining notes are on the crystal's structure and ground state.", "Spin–orbit coupling takes the ground state's density of states at the Fermi level from 0.36 to 0.28 per eV per atom."]}, "run_times": {"this_property": ["Our DFT code, r²SCAN+rVV10 single point with Bader charges (14 atoms, 324 k-points): 27 s on 16 vCPUs (AMD EPYC)."]}}